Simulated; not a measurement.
{"series": "Adsorption of HF on β-Si₃N₄(0001)", "what_changes": "how the surface is ended", "about": "These values are gathered from the members' own records, and the series may have further members that aren't given here. A pair of members is compared in the methods that have both. The methods disagree on it if two put it in opposite orders, each by more than any stated margin, and it's otherwise too close to tell if one is within that margin. Signs are counted likewise. A percentage is null where the mean size is within the margin. Agreement between methods doesn't show that they're right.", "quantities": [{"quantity": "adsorption energy, in eV", "methods_and_checks": ["Plane-wave PAW DFT, with one adsorbate in a periodic slab's cell. A learned potential proposed the poses, r²SCAN+rVV10 relaxed the best, and the other functionals took its lowest structure, which they relaxed again on metals and left as it was elsewhere, so another form may be lower in them. Each value is for the lowest structure found in which the adsorbate stays whole, counted from the clean slab and the free adsorbate, and is negative for binding. A member that reacted in every start, or in effect in its lowest structure, is missing. Reactions weren't searched for and no barrier was calculated, so a member with no remark on a lower product may be only metastable too. Members can also differ in their cell, as each one's coverage shows, and unlike surfaces in their slab's thickness and in how fully they're ended."], "members": [{"member": "β-Si₃N₄(0001) with 6.0 Cl and 6.0 NH per nm²", "note": "0.7 per nm²; hydrogen-bonded; the search also met a lower product of a reaction, at -0.85 eV in r²SCAN+rVV10; its class is unchecked against measurements", "r²SCAN+rVV10": -0.19, "rev-vdW-DF2": -0.16, "RPBE-D3": -0.15, "HSE06-D3": -0.17, "ωB97M-V": -0.16}, {"member": "β-Si₃N₄(0001) with 6.0 F and 6.0 NH per nm²", "note": "0.7 per nm²; hydrogen-bonded; its class is unchecked against measurements", "r²SCAN+rVV10": -0.39, "rev-vdW-DF2": -0.31, "RPBE-D3": -0.28, "HSE06-D3": -0.31, "ωB97M-V": -0.33}, {"member": "β-Si₃N₄(0001) with 6.0 Si–H and 6.0 NH per nm²", "note": "0.7 per nm²; hydrogen-bonded; its class is unchecked against measurements", "r²SCAN+rVV10": -0.52, "rev-vdW-DF2": -0.43, "RPBE-D3": -0.39, "HSE06-D3": -0.43, "ωB97M-V": -0.42}, {"member": "β-Si₃N₄(0001) with 6.0 NH₂ and 6.0 NH per nm²", "note": "0.7 per nm²; hydrogen-bonded; its class is unchecked against measurements", "r²SCAN+rVV10": -0.8, "rev-vdW-DF2": -0.73, "RPBE-D3": -0.76, "HSE06-D3": -0.72, "ωB97M-V": -0.67}, {"member": "β-Si₃N₄(0001) with 6.0 OH and 6.0 NH per nm²", "note": "0.7 per nm²; hydrogen-bonded; counted from a metastable form of the clean slab; its class is unchecked against measurements", "r²SCAN+rVV10": -0.58, "rev-vdW-DF2": -0.52, "RPBE-D3": -0.44, "HSE06-D3": -0.52, "ωB97M-V": -0.5}], "agreement": {"margin": 0.05, "all methods": {"on_each_member's_sign": {"agree": 5, "disagree": 0}, "on_each_pair's_order": {"agree": 9, "disagree": 0, "too_close_to_tell": 1}}, "rev-vdW-DF2 against r²SCAN+rVV10": {"on_each_member's_sign": {"agree": 5, "disagree": 0}, "on_each_pair's_order": {"agree": 10, "disagree": 0}, "mean_difference": 0.066, "mean_absolute_difference_as_percent_of_the_mean_size": 13.3, "mean_absolute_difference_in_changes_between_members_as_percent_of_their_mean_size": 9.9}, "RPBE-D3 against r²SCAN+rVV10": {"on_each_member's_sign": {"agree": 5, "disagree": 0}, "on_each_pair's_order": {"agree": 9, "disagree": 0, "too_close_to_tell": 1}, "mean_difference": 0.092, "mean_absolute_difference_as_percent_of_the_mean_size": 18.5, "mean_absolute_difference_in_changes_between_members_as_percent_of_their_mean_size": 20.6}, "HSE06-D3 against r²SCAN+rVV10": {"on_each_member's_sign": {"agree": 5, "disagree": 0}, "on_each_pair's_order": {"agree": 10, "disagree": 0}, "mean_difference": 0.066, "mean_absolute_difference_as_percent_of_the_mean_size": 13.3, "mean_absolute_difference_in_changes_between_members_as_percent_of_their_mean_size": 11.3}, "ωB97M-V against r²SCAN+rVV10": {"on_each_member's_sign": {"agree": 5, "disagree": 0}, "on_each_pair's_order": {"agree": 10, "disagree": 0}, "mean_difference": 0.08, "mean_absolute_difference_as_percent_of_the_mean_size": 16.1, "mean_absolute_difference_in_changes_between_members_as_percent_of_their_mean_size": 17.0}}}]}